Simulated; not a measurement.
{"series": "Adsorption of EtSH on β-Ga₂O₃(010)", "what_changes": "how the surface is ended", "about": "These values are gathered from the members' own records, and the series may have further members that aren't given here. A pair of members is compared in the methods that have both. The methods disagree on it if two put it in opposite orders, each by more than any stated margin, and it's otherwise too close to tell if one is within that margin. Signs are counted likewise. A percentage is null where the mean size is within the margin. Agreement between methods doesn't show that they're right.", "quantities": [{"quantity": "adsorption energy, in eV", "methods_and_checks": ["Plane-wave PAW DFT, with one adsorbate in a periodic slab's cell. A learned potential proposed the poses, r²SCAN+rVV10 relaxed the best, and the other functionals took its lowest structure, which they relaxed again on metals and left as it was elsewhere, so another form may be lower in them. Each value is for the lowest structure found in which the adsorbate stays whole, counted from the clean slab and the free adsorbate, and is negative for binding. A member that reacted in every start, or in effect in its lowest structure, is missing. Reactions weren't searched for and no barrier was calculated, so a member with no remark on a lower product may be only metastable too. Members can also differ in their cell, as each one's coverage shows, and unlike surfaces in their slab's thickness and in how fully they're ended."], "members": [{"member": "bare β-Ga₂O₃(010)", "note": "0.7 per nm²; S bonded to the surface's Ga at 2.38 Å, hydrogen-bonded; counted from a metastable form of the clean slab; the search also met a lower product of a reaction, at -2.98 eV in r²SCAN+rVV10; its class is unchecked against measurements", "r²SCAN+rVV10": -1.7, "rev-vdW-DF2": -1.49, "RPBE-D3": -1.4, "HSE06-D3": -1.68, "ωB97M-V": -1.6}, {"member": "fluorinated β-Ga₂O₃(010), with 2.9 terminal F and 8.7 bridging F per nm²", "note": "0.7 per nm²; S bonded to the surface's Ga at 2.36 Å, hydrogen-bonded, with 1 Ga–F bond of the slab opened; counted from a metastable form of the clean slab; its class is unchecked against measurements", "r²SCAN+rVV10": -1.71, "rev-vdW-DF2": -1.53, "RPBE-D3": -1.4, "HSE06-D3": -1.69, "ωB97M-V": -1.6}, {"member": "hydroxylated β-Ga₂O₃(010), with 5.8 terminal OH and 5.8 bridging OH per nm²", "note": "0.7 per nm²; S bonded to the surface's Ga at 2.60 Å, hydrogen-bonded; counted from a metastable form of the clean slab; its class is unchecked against measurements", "r²SCAN+rVV10": -0.88, "rev-vdW-DF2": -0.72, "RPBE-D3": -0.78, "HSE06-D3": -0.84, "ωB97M-V": -0.81}], "agreement": {"margin": 0.05, "all methods": {"on_each_member's_sign": {"agree": 3, "disagree": 0}, "on_each_pair's_order": {"agree": 2, "disagree": 0, "too_close_to_tell": 1}}, "rev-vdW-DF2 against r²SCAN+rVV10": {"on_each_member's_sign": {"agree": 3, "disagree": 0}, "on_each_pair's_order": {"agree": 2, "disagree": 0, "too_close_to_tell": 1}, "mean_difference": 0.183, "mean_absolute_difference_as_percent_of_the_mean_size": 12.8, "mean_absolute_difference_in_changes_between_members_as_percent_of_their_mean_size": 6.0}, "RPBE-D3 against r²SCAN+rVV10": {"on_each_member's_sign": {"agree": 3, "disagree": 0}, "on_each_pair's_order": {"agree": 2, "disagree": 0, "too_close_to_tell": 1}, "mean_difference": 0.237, "mean_absolute_difference_as_percent_of_the_mean_size": 16.6, "mean_absolute_difference_in_changes_between_members_as_percent_of_their_mean_size": 25.3}, "HSE06-D3 against r²SCAN+rVV10": {"on_each_member's_sign": {"agree": 3, "disagree": 0}, "on_each_pair's_order": {"agree": 2, "disagree": 0, "too_close_to_tell": 1}, "mean_difference": 0.0267, "mean_absolute_difference_as_percent_of_the_mean_size": 1.9, "mean_absolute_difference_in_changes_between_members_as_percent_of_their_mean_size": 2.4}, "ωB97M-V against r²SCAN+rVV10": {"on_each_member's_sign": {"agree": 3, "disagree": 0}, "on_each_pair's_order": {"agree": 2, "disagree": 0, "too_close_to_tell": 1}, "mean_difference": 0.0933, "mean_absolute_difference_as_percent_of_the_mean_size": 6.5, "mean_absolute_difference_in_changes_between_members_as_percent_of_their_mean_size": 4.8}}}]}